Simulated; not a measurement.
{"series": "Adsorption of trimethylsilyl compounds, Me3SiX, on Ru(0001), with a quarter layer of O in hcp hollows (2×2), beyond DFT", "what_changes": "the group X", "about": "These values are gathered from the members' own records, and the series may have further members that aren't given here. A pair of members is compared in the methods that have both. The methods disagree on it if two put it in opposite orders, each by more than any stated margin, and it's otherwise too close to tell if one is within that margin. Signs are counted likewise. A percentage is null where the mean size is within the margin. Agreement between methods doesn't show that they're right.", "quantities": [{"quantity": "adsorption energy, in eV", "methods_and_checks": ["Plane-wave PAW DFT, with one adsorbate in a periodic slab's cell. A learned potential proposed the poses, r²SCAN+rVV10 relaxed the best, and the other functionals took its lowest structure, which they relaxed again on metals and left as it was elsewhere, so another form may be lower in them. Each value is for the lowest structure found in which the adsorbate stays whole, counted from the clean slab and the free adsorbate, and is negative for binding. A member that reacted in every start, or in effect in its lowest structure, is missing. Reactions weren't searched for and no barrier was calculated, so a member with no remark on a lower product may be only metastable too. Members can also differ in their cell, as each one's coverage shows, and unlike surfaces in their slab's thickness and in how fully they're ended. The methods beyond DFT are single points on r²SCAN+rVV10's structures. The RPA takes the whole slab and PBEsol's orbitals, and rSE adds renormalised single excitations. A CCSD(T)-corrected value is RPA+rSE's on the slab, or failing that r²SCAN+rVV10's, plus CCSD(T)'s difference from it on a capped cluster."], "members": [{"member": "SiMe3Cl", "note": "1.0 per nm²; Cl bonded to the surface's Ru at 2.54 Å; the search also met a lower product of a reaction, at -2.12 eV in r²SCAN+rVV10; in r²SCAN+rVV10 its class is unchecked against measurements; in RPA its class is unchecked against measurements", "RPA": -0.75, "r²SCAN+rVV10": -1.0, "rev-vdW-DF2": -0.83, "vdW-DF2": -0.65}, {"member": "SiMe3(OMe)", "note": "1.0 per nm²; H partly bonded to the surface's Ru at 2.08 Å; in r²SCAN+rVV10 its class is unchecked against measurements; in RPA its class is unchecked against measurements", "RPA": -0.57, "r²SCAN+rVV10": -0.97, "rev-vdW-DF2": -0.72, "vdW-DF2": -0.59}, {"member": "SiMe3(NMe2)", "note": "1.0 per nm²; H bonded to the surface's Ru at 2.05 Å; in r²SCAN+rVV10 its class is unchecked against measurements; in RPA its class is unchecked against measurements", "RPA": -0.75, "r²SCAN+rVV10": -1.21, "rev-vdW-DF2": -1.04, "vdW-DF2": -0.75}], "agreement": {"margin": 0.05, "all methods": {"on_each_member's_sign": {"agree": 3, "disagree": 0}, "on_each_pair's_order": {"agree": 1, "disagree": 0, "too_close_to_tell": 2}}, "r²SCAN+rVV10 against RPA": {"on_each_member's_sign": {"agree": 3, "disagree": 0}, "on_each_pair's_order": {"agree": 1, "disagree": 0, "too_close_to_tell": 2}, "mean_difference": -0.37, "mean_absolute_difference_as_percent_of_the_mean_size": 53.6, "mean_absolute_difference_in_changes_between_members_as_percent_of_their_mean_size": 116.7}, "rev-vdW-DF2 against RPA": {"on_each_member's_sign": {"agree": 3, "disagree": 0}, "on_each_pair's_order": {"agree": 2, "disagree": 0, "too_close_to_tell": 1}, "mean_difference": -0.173, "mean_absolute_difference_as_percent_of_the_mean_size": 25.1, "mean_absolute_difference_in_changes_between_members_as_percent_of_their_mean_size": 116.7}, "vdW-DF2 against RPA": {"on_each_member's_sign": {"agree": 3, "disagree": 0}, "on_each_pair's_order": {"agree": 2, "disagree": 0, "too_close_to_tell": 1}, "mean_difference": 0.0267, "mean_absolute_difference_as_percent_of_the_mean_size": 5.8, "mean_absolute_difference_in_changes_between_members_as_percent_of_their_mean_size": 66.7}}}]}